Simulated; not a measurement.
{"material": "Pnma SrGd₂O₄(001) on Pnma Ca₂GeO₄(100)", "family": "junctions of semiconductors and insulators", "design": {"substrate": "Ca2GeO4", "film": "SrGd2O4", "fit": 1}, "method": "One abrupt interface between two stoichiometric slabs in vacuum, at 0 K, with the film strained to the substrate. Indices are on the axes of each space group's standard setting. Each crystal was relaxed beforehand in r²SCAN+rVV10 in VASP. The learned potential PET-MAD ranked its faces and endings, and with D3 chose the arrangement, and but for magnetic metals and some other magnets set the film's thinning and inner displacements and each slab's far face, which DFT holds as they are. r²SCAN+rVV10 in our DFT code (PAW, 480 eV, dipole correction) relaxed up to 6 Å on each side of the interface, and the same atoms of each slab alone, for up to three pairs of endings. The values are those of the pair with the highest work of separation less the cost of its two cuts, which is the potential's less what the bare slabs gain in DFT. Band edges are those of the unstrained bulk crystals in HSE06, plus any spin–orbit shift from r²SCAN in VASP, lined up by the atoms' potentials in each slab's middle, and followed to the interface along any field there.", "check_against_measurements": {"summary": "The valence offsets were compared with published measurements on 103 pairs, whatever face was measured, and the conduction offsets on 40, many of them derived from measured gaps. They were 0.91 and 0.93 eV off (root mean square). Half of the valence offsets were within 0.38 eV, but 19 missed by over 1 eV, and the worst by 3.9 eV. Sorted afterwards, those with a face that is said to be made neutral by a partly filled plane, or with a warning of a field, did no better than predicting no change, and those with a gap of over 6 eV were about 1.2 eV off. The work and the dipole are unchecked. About a fifth of the library was added after this comparison: most of its magnets, ordered alloys and semimetals, every crystal of over 24 atoms, and those with Pr, Nd or a noble gas.", "properties": {"valence offset": {"bar": "missed, with a mean error in a change of 0.92 eV, against a bar of 0.35 and 1.76 for predicting no change", "least_change_taken_as_resolved": "0.95 eV"}, "conduction offset": {"bar": "missed, with a mean error in a change of 0.70 eV, against a bar of 0.35 and 1.42 for predicting no change", "least_change_taken_as_resolved": "0.95 eV"}}}, "known_limit": "Where our DFT code holds a lanthanide's 4f shell in the core, it uses pslibrary's PAW files with an added f projector. That projector was set by agreement with VASP, so a repeat in VASP isn't wholly independent.", "warnings": ["The 4f electrons of Gd are held in the core, as for a trivalent atom, by pslibrary's PAW files with an added f projector that was set by agreement with VASP.", "Only those faces of Ca₂GeO₄ that have small cells were tried, so it may have one of lower energy.", "Only those faces of SrGd₂O₄ that have small cells were tried, so it may have one of lower energy.", "Nothing tests how far the two crystals would react in time, or whether this interface could be grown. Other faces, endings or oxygen contents can give very different values."], "substrate": {"formula": "Ca2GeO4", "space_group": "Pnma", "lattice_lengths_A": [11.354, 6.769, 5.237], "face": "(100)", "cells_in_the_ending": 1, "outer_planes_before_relaxing": "Ca, O₂ at 0.6 Å, GeO at 1.4 Å, O at 2.0 Å", "on_the_relaxed_bare_face": "each element's outermost atom lies at a depth of 0.0 Å for Ca, 0.4 Å for O and 1.1 Å for Ge", "hse06_gap_eV": 5.45, "r2scan_rvv10_gap_without_spin_orbit_coupling_eV": 4.23, "spin_orbit_coupling_included": true, "bare_ionisation_energy_eV": 5.59, "bare_electron_affinity_eV": 0.13}, "film": {"formula": "SrGd2O4", "space_group": "Pnma", "lattice_lengths_A": [10.054, 3.45, 11.98], "face": "(001)", "cells_in_the_ending": 1, "outer_planes_before_relaxing": "O, O at 0.4 Å, Sr at 0.8 Å, Gd₂ at 1.3 Å", "on_the_relaxed_bare_face": "each element's outermost atom lies at a depth of 0.0 Å for O, 0.7 Å for Sr and 1.0 Å for Gd", "note": "The lattice lengths are the unstrained crystal's, and the bare levels the strained film's.", "hse06_gap_eV": 5.09, "r2scan_rvv10_gap_without_spin_orbit_coupling_eV": 4.07, "spin_orbit_coupling_included": true, "bare_ionisation_energy_eV": 5.93, "bare_electron_affinity_eV": 0.85}, "fit": "2 cells of SrGd₂O₄(001) on 2 of Ca₂GeO₄(100), with [010] along [010], in 70.9 Å² and 224 atoms; the film is strained by +4.2% and −1.9% in the plane and −0.1% along its normal", "values": {"valence_offset_eV": 0.94, "conduction_offset_eV": 0.58, "work_of_separation_J_per_m2": 0.98, "shortest_distance_across_A": 2.32, "interface_dipole_eV": 1.29, "alignment": "staggered (type II), with the lower conduction edge in Ca₂GeO₄ and the higher valence edge in SrGd₂O₄"}, "standard_errors": {}, "definitions": {"valence_offset_eV": "The film's valence edge less the substrate's.", "conduction_offset_eV": "The film's conduction edge less the substrate's.", "work_of_separation_J_per_m2": "The energy to part the interface into two relaxed slabs, with the film still strained.", "shortest_distance_across_A": "The shortest distance between an atom of the substrate and one of the film.", "interface_dipole_eV": "How far joining raises the film's levels against the substrate's, from where a common vacuum level puts them."}, "search": ["the learned potential PET-MAD, with D3's dispersion, relaxed 32 placings, and has a work of separation of 1.10 J/m² for this one", "Ca₂GeO₄ ends, before relaxing and in one cell of its face, in Ca, O₂ at 0.6 Å, GeO at 1.4 Å, O at 2.0 Å", "SrGd₂O₄ ends, before relaxing and in one cell of its face, in O, O at 0.4 Å, Sr at 0.8 Å, Gd₂ at 1.3 Å", "the potential has no spin, and was given Y in place of Gd"], "other_endings": [], "bonding": "shortest distance across 2.32 Å (O–Ca, the film's atom first); contacts within 1.17 times their covalent radii and 0.7 Å of both atoms' shortest: O–Ca 5.6 per nm² at 2.32–2.74 Å, Sr–O 2.8 per nm² at 2.61 Å, Gd–O 2.8 per nm² at 2.63 Å", "structure": {"cell_A": [[0.0, 6.769, 0.0], [-10.474, 0.0, 0.0], [0.0, 0.0, 60.48]], "symbols": "Ca O O Ge O O Ca Ca O O Ge O O Ca Ca O O Ge O O Ca Ca O O Ge O O Ca Ca O O Ge O O Ca Ca O O Ge O O Ca Ca O O Ge O O Ca Ca O O Ge O O Ca Ca O O Ge O O Ca Ca O O Ge O O Ca Ca O O Ge O O Ca Ca O O Ge O O Ca Ca O O Ge O O Ca Ca O O Ge O O Ca Ca O O Ge O O Ca Ca O O Ge O O Ca O O Sr Gd Gd O O O O Gd Gd Sr O O O O Sr Gd Gd O O O O Gd Gd Sr O O O O Sr Gd Gd O O O O Gd Gd Sr O O O O Sr Gd Gd O O O O Gd Gd Sr O O O O Sr Gd Gd O O O O Gd Gd Sr O O O O Sr Gd Gd O O O O Gd Gd Sr O O O O Sr Gd Gd O O O O Gd Gd Sr O O O O Sr Gd Gd O O O O Gd Gd Sr O O", "substrate_atoms": 112, "positions_from_the_learned_potential_A": [[-2.45, 1.69, 7.56], [-1.52, 3.6, 7.94], [-1.52, 6.56, 7.94], [-2.18, 5.08, 8.65], [-3.9, 5.08, 8.84], [-3.75, 1.69, 9.25], [-5.19, 6.72, 9.75], [-5.19, 3.43, 9.75], [-1.42, 5.07, 10.27], [-1.23, 1.69, 10.76], [-2.97, 1.69, 10.88], [-3.74, 3.08, 11.63], [-3.73, 0.3, 11.63], [-2.64, 5.08, 12.21], [-0.04, 1.69, 12.89], [-1.13, 3.68, 13.54], [-1.13, 6.48, 13.54], [-0.36, 5.08, 14.31], [-3.85, 5.08, 14.34], [-4.13, 1.69, 14.87], [-2.62, 0.0, 15.4], [-2.62, 3.38, 15.4], [-1.11, 5.08, 15.93], [-1.39, 1.69, 16.45], [-4.88, 1.69, 16.49], [-4.11, 3.09, 17.26], [-4.11, 0.29, 17.26], [-5.2, 5.08, 17.9], [-2.58, 1.69, 18.57], [-1.49, 3.68, 19.21], [-1.49, 6.48, 19.21], [-2.26, 5.08, 19.98], [-4.0, 5.08, 20.02], [-3.73, 1.69, 20.55], [-5.24, 0.0, 21.08], [-5.24, 3.38, 21.08], [-1.51, 5.08, 21.6], [-1.23, 1.69, 22.13], [-2.98, 1.69, 22.17], [-3.75, 3.09, 22.94], [-3.75, 0.29, 22.94], [-2.66, 5.08, 23.58], [-0.06, 1.69, 24.25], [-1.19, 3.66, 24.88], [-1.19, 6.49, 24.88], [-0.4, 5.08, 25.57], [-3.84, 5.08, 25.86], [-4.03, 1.69, 26.45], [-2.53, 0.05, 26.9], [-2.53, 3.33, 26.9], [-1.13, 5.08, 27.21], [-1.19, 1.69, 27.83], [-4.95, 1.69, 27.99], [-4.4, 3.1, 28.91], [-4.4, 0.28, 28.9], [-5.34, 5.08, 28.88], [-7.68, 1.69, 7.56], [-6.76, 3.6, 7.94], [-6.76, 6.56, 7.94], [-7.42, 5.08, 8.65], [-9.14, 5.08, 8.84], [-8.99, 1.69, 9.25], [-10.43, 6.72, 9.75], [-10.43, 3.43, 9.75], [-6.66, 5.07, 10.27], [-6.47, 1.69, 10.76], [-8.2, 1.69, 10.88], [-8.97, 3.08, 11.63], [-8.97, 0.3, 11.63], [-7.88, 5.08, 12.21], [-5.28, 1.69, 12.89], [-6.37, 3.68, 13.54], [-6.37, 6.48, 13.54], [-5.6, 5.08, 14.31], [-9.09, 5.08, 14.34], [-9.36, 1.69, 14.87], [-7.86, 0.0, 15.4], [-7.86, 3.38, 15.4], [-6.35, 5.08, 15.93], [-6.62, 1.69, 16.45], [-10.11, 1.69, 16.49], [-9.34, 3.09, 17.26], [-9.34, 0.29, 17.26], [-10.43, 5.08, 17.9], [-7.81, 1.69, 18.57], [-6.72, 3.68, 19.21], [-6.72, 6.48, 19.21], [-7.5, 5.08, 19.98], [-9.24, 5.08, 20.02], [-8.97, 1.69, 20.55], [0.0, 0.0, 21.08], [0.0, 3.38, 21.08], [-6.74, 5.08, 21.6], [-6.47, 1.69, 22.13], [-8.22, 1.69, 22.17], [-8.99, 3.09, 22.94], [-8.99, 0.29, 22.94], [-7.9, 5.08, 23.58], [-5.19, 1.69, 24.29], [-6.29, 3.68, 24.77], [-6.29, 6.47, 24.77], [-5.56, 5.08, 25.55], [-9.14, 5.08, 25.63], [-9.35, 1.69, 26.2], [-7.84, 0.05, 26.57], [-7.84, 3.34, 26.57], [-6.47, 5.08, 27.09], [-6.6, 1.69, 27.54], [-9.92, 1.69, 27.91], [-9.09, 3.15, 28.53], [-9.09, 0.24, 28.53], [-10.34, 5.08, 28.91], [-5.41, 6.77, 52.92], [-8.64, 1.69, 52.19], [-3.15, 6.77, 52.19], [-6.36, 1.69, 51.99], [-9.95, 6.77, 51.84], [-1.17, 1.69, 51.72], [-4.18, 1.69, 50.75], [-6.82, 6.77, 50.28], [-10.12, 6.77, 49.7], [-1.19, 1.69, 49.26], [-4.81, 6.77, 49.28], [-8.14, 1.7, 48.95], [-2.55, 6.77, 48.51], [-5.46, 1.69, 48.06], [-0.22, 1.69, 47.26], [-7.85, 6.75, 46.8], [-3.0, 1.69, 46.45], [-10.06, 6.76, 45.99], [-6.41, 1.64, 46.03], [-4.86, 0.01, 45.6], [-1.69, 6.72, 44.95], [-9.61, 1.72, 44.39], [-6.43, 1.66, 43.73], [-4.88, 0.03, 43.3], [-1.24, 1.68, 43.35], [-8.3, 6.75, 42.88], [-3.45, 1.69, 42.54], [-0.61, 6.75, 42.07], [-5.84, 6.75, 41.28], [-8.68, 1.69, 40.81], [-3.06, 6.75, 40.47], [-6.48, 1.68, 40.0], [-10.12, 0.03, 40.05], [-1.2, 1.66, 39.62], [-4.37, 1.72, 38.96], [-6.93, 6.72, 38.4], [-10.1, 0.01, 37.75], [-1.18, 1.64, 37.32], [-4.82, 6.76, 37.36], [-8.24, 1.7, 36.9], [-2.62, 6.75, 36.55], [-5.46, 1.69, 36.09], [-0.02, 1.69, 35.44], [-7.78, 0.03, 34.9], [-2.99, 1.69, 34.35], [-9.97, 6.76, 34.15], [-6.43, 1.69, 34.07], [-5.02, 6.69, 33.58], [-1.58, 6.74, 33.28], [-9.5, 1.69, 32.56], [-6.45, 1.69, 31.64], [-4.74, 0.06, 31.39], [-1.14, 1.69, 31.48], [-8.4, 0.04, 31.01], [-3.35, 1.69, 31.65], [-0.43, 6.62, 30.56], [-5.41, 3.38, 52.92], [-8.64, 5.08, 52.19], [-3.15, 3.38, 52.19], [-6.36, 5.08, 51.99], [-9.95, 3.38, 51.84], [-1.17, 5.07, 51.72], [-4.18, 5.07, 50.75], [-6.82, 3.38, 50.28], [-10.12, 3.38, 49.7], [-1.19, 5.07, 49.26], [-4.81, 3.38, 49.28], [-8.14, 5.08, 48.95], [-2.55, 3.38, 48.51], [-5.46, 5.07, 48.06], [-0.22, 5.07, 47.26], [-7.85, 3.37, 46.8], [-3.0, 5.08, 46.45], [-10.06, 3.38, 45.99], [-6.41, 5.02, 46.03], [-4.86, 3.4, 45.6], [-1.69, 3.33, 44.95], [-9.61, 5.11, 44.39], [-6.43, 5.04, 43.73], [-4.88, 3.42, 43.3], [-1.24, 5.06, 43.35], [-8.3, 3.36, 42.88], [-3.45, 5.07, 42.54], [-0.61, 3.37, 42.07], [-5.84, 3.37, 41.28], [-8.68, 5.07, 40.81], [-3.06, 3.36, 40.47], [-6.48, 5.06, 40.0], [-10.12, 3.42, 40.05], [-1.2, 5.04, 39.62], [-4.37, 5.11, 38.96], [-6.93, 3.33, 38.4], [-10.1, 3.4, 37.75], [-1.18, 5.02, 37.32], [-4.82, 3.38, 37.36], [-8.24, 5.08, 36.9], [-2.62, 3.37, 36.55], [-5.46, 5.07, 36.09], [-0.01, 5.07, 35.45], [-7.78, 3.35, 34.91], [-3.1, 5.08, 34.54], [-9.98, 3.38, 34.15], [-6.52, 5.07, 34.14], [-5.02, 3.46, 33.58], [-1.58, 3.41, 33.28], [-9.16, 5.07, 32.7], [-6.4, 5.08, 30.93], [-4.74, 3.32, 31.39], [-1.37, 5.07, 31.74], [-8.4, 3.34, 31.01], [-3.48, 5.07, 31.22], [-0.43, 3.53, 30.55]], "relaxed_positions_A": [[-2.45, 1.69, 7.56], [-1.52, 3.6, 7.94], [-1.52, 6.56, 7.94], [-2.18, 5.08, 8.65], [-3.9, 5.08, 8.84], [-3.75, 1.69, 9.25], [-5.19, 6.72, 9.75], [-5.19, 3.43, 9.75], [-1.42, 5.07, 10.27], [-1.23, 1.69, 10.76], [-2.97, 1.69, 10.88], [-3.74, 3.08, 11.63], [-3.73, 0.3, 11.63], [-2.64, 5.08, 12.21], [-0.04, 1.69, 12.89], [-1.13, 3.68, 13.54], [-1.13, 6.48, 13.54], [-0.36, 5.08, 14.31], [-3.85, 5.08, 14.34], [-4.13, 1.69, 14.87], [-2.62, 0.0, 15.4], [-2.62, 3.38, 15.4], [-1.11, 5.08, 15.93], [-1.39, 1.69, 16.45], [-4.88, 1.69, 16.49], [-4.11, 3.09, 17.26], [-4.11, 0.29, 17.26], [-5.2, 5.08, 17.9], [-2.58, 1.69, 18.57], [-1.49, 3.68, 19.21], [-1.49, 6.48, 19.21], [-2.26, 5.08, 19.98], [-4.0, 5.08, 20.02], [-3.73, 1.69, 20.55], [-5.24, 0.0, 21.08], [-5.24, 3.38, 21.08], [-1.51, 5.08, 21.6], [-1.23, 1.69, 22.13], [-2.98, 1.69, 22.17], [-3.75, 3.09, 22.94], [-3.75, 0.29, 22.94], [-2.66, 5.08, 23.58], [-0.06, 1.69, 24.25], [-1.18, 3.67, 24.88], [-1.18, 6.49, 24.88], [-0.4, 5.08, 25.58], [-3.84, 5.08, 25.86], [-3.99, 1.69, 26.36], [-2.53, 0.05, 26.91], [-2.53, 3.33, 26.91], [-1.13, 5.08, 27.22], [-1.18, 1.69, 27.84], [-4.92, 1.69, 27.9], [-4.35, 3.09, 28.81], [-4.35, 0.29, 28.81], [-5.26, 5.08, 28.86], [-7.68, 1.69, 7.56], [-6.76, 3.6, 7.94], [-6.76, 6.56, 7.94], [-7.42, 5.08, 8.65], [-9.14, 5.08, 8.84], [-8.99, 1.69, 9.25], [-10.43, 6.72, 9.75], [-10.43, 3.43, 9.75], [-6.66, 5.07, 10.27], [-6.47, 1.69, 10.76], [-8.2, 1.69, 10.88], [-8.97, 3.08, 11.63], [-8.97, 0.3, 11.63], [-7.88, 5.08, 12.21], [-5.28, 1.69, 12.89], [-6.37, 3.68, 13.54], [-6.37, 6.48, 13.54], [-5.6, 5.08, 14.31], [-9.09, 5.08, 14.34], [-9.36, 1.69, 14.87], [-7.86, 0.0, 15.4], [-7.86, 3.38, 15.4], [-6.35, 5.08, 15.93], [-6.62, 1.69, 16.45], [-10.11, 1.69, 16.49], [-9.34, 3.09, 17.26], [-9.34, 0.29, 17.26], [-10.43, 5.08, 17.9], [-7.81, 1.69, 18.57], [-6.72, 3.68, 19.21], [-6.72, 6.48, 19.21], [-7.5, 5.08, 19.98], [-9.24, 5.08, 20.02], [-8.97, 1.69, 20.55], [0.0, 0.0, 21.08], [0.0, 3.38, 21.08], [-6.74, 5.08, 21.6], [-6.47, 1.69, 22.13], [-8.22, 1.69, 22.17], [-8.99, 3.09, 22.94], [-8.99, 0.29, 22.94], [-7.9, 5.08, 23.58], [-5.2, 1.69, 24.3], [-6.29, 3.69, 24.76], [-6.29, 6.47, 24.76], [-5.56, 5.08, 25.56], [-9.13, 5.08, 25.63], [-9.35, 1.69, 26.19], [-7.83, 0.04, 26.57], [-7.83, 3.34, 26.57], [-6.46, 5.08, 27.1], [-6.58, 1.69, 27.46], [-9.91, 1.69, 27.9], [-9.08, 3.15, 28.52], [-9.08, 0.24, 28.52], [-10.3, 5.08, 28.93], [-5.45, 6.77, 53.0], [-8.68, 1.69, 52.27], [-3.2, 6.77, 52.27], [-6.41, 1.69, 52.06], [-9.99, 6.77, 51.91], [-1.21, 1.69, 51.8], [-4.22, 1.69, 50.82], [-6.86, 6.77, 50.36], [-10.16, 6.77, 49.78], [-1.23, 1.69, 49.33], [-4.85, 6.77, 49.35], [-8.18, 1.7, 49.03], [-2.59, 6.77, 48.59], [-5.5, 1.69, 48.13], [-0.27, 1.69, 47.34], [-7.89, 6.75, 46.87], [-3.04, 1.69, 46.53], [-10.1, 6.76, 46.06], [-6.46, 1.64, 46.11], [-4.91, 0.01, 45.68], [-1.73, 6.72, 45.02], [-9.65, 1.72, 44.46], [-6.47, 1.66, 43.81], [-4.92, 0.03, 43.38], [-1.28, 1.68, 43.42], [-8.34, 6.75, 42.96], [-3.49, 1.69, 42.62], [-0.65, 6.75, 42.14], [-5.89, 6.75, 41.36], [-8.72, 1.69, 40.89], [-3.1, 6.75, 40.55], [-6.52, 1.68, 40.08], [-10.16, 0.03, 40.13], [-1.24, 1.66, 39.69], [-4.41, 1.72, 39.04], [-6.97, 6.72, 38.48], [-10.14, 0.01, 37.83], [-1.22, 1.64, 37.39], [-4.86, 6.76, 37.44], [-8.28, 1.7, 36.97], [-2.66, 6.75, 36.63], [-5.5, 1.69, 36.16], [-0.06, 1.69, 35.46], [-7.8, 0.06, 35.02], [-2.99, 1.69, 34.41], [-9.98, 6.76, 34.18], [-6.45, 1.69, 34.15], [-5.02, 6.68, 33.6], [-1.62, 6.73, 33.29], [-9.48, 1.69, 32.57], [-6.47, 1.69, 31.62], [-4.78, 0.07, 31.39], [-1.12, 1.69, 31.48], [-8.37, 0.04, 31.03], [-3.35, 1.69, 31.62], [-0.35, 6.58, 30.61], [-5.45, 3.38, 53.0], [-8.68, 5.08, 52.27], [-3.2, 3.38, 52.27], [-6.41, 5.08, 52.06], [-9.99, 3.38, 51.91], [-1.21, 5.08, 51.8], [-4.22, 5.08, 50.82], [-6.86, 3.38, 50.36], [-10.16, 3.38, 49.78], [-1.23, 5.07, 49.33], [-4.85, 3.38, 49.35], [-8.18, 5.08, 49.03], [-2.59, 3.38, 48.59], [-5.5, 5.08, 48.13], [-0.27, 5.08, 47.34], [-7.89, 3.37, 46.87], [-3.04, 5.08, 46.53], [-10.1, 3.38, 46.06], [-6.46, 5.03, 46.11], [-4.91, 3.4, 45.68], [-1.73, 3.33, 45.02], [-9.65, 5.11, 44.46], [-6.47, 5.05, 43.81], [-4.92, 3.42, 43.38], [-1.28, 5.06, 43.42], [-8.34, 3.36, 42.96], [-3.49, 5.07, 42.62], [-0.65, 3.37, 42.14], [-5.89, 3.37, 41.36], [-8.72, 5.07, 40.89], [-3.1, 3.37, 40.55], [-6.52, 5.06, 40.08], [-10.16, 3.42, 40.13], [-1.24, 5.04, 39.69], [-4.41, 5.11, 39.04], [-6.97, 3.34, 38.48], [-10.14, 3.4, 37.83], [-1.22, 5.02, 37.39], [-4.86, 3.38, 37.44], [-8.28, 5.08, 36.97], [-2.66, 3.37, 36.63], [-5.5, 5.08, 36.16], [-0.04, 5.08, 35.48], [-7.8, 3.33, 35.02], [-3.18, 5.08, 34.66], [-9.98, 3.39, 34.18], [-6.64, 5.08, 34.14], [-5.02, 3.47, 33.6], [-1.62, 3.42, 33.29], [-8.87, 5.08, 32.83], [-6.41, 5.08, 30.87], [-4.78, 3.32, 31.39], [-1.48, 5.08, 31.73], [-8.37, 3.35, 31.03], [-3.52, 5.08, 30.98], [-0.35, 3.57, 30.61]], "largest_force_eV_per_A": 0.017}, "run_times": ["structure search with the learned potential PET-MAD and D3 (224 atoms): 333 s on 16 vCPUs (Intel Xeon).", "r²SCAN+rVV10 potentials and edges of a bulk crystal in our DFT code (28 atoms): 8 s on 16 vCPUs (AMD EPYC).", "HSE06 band edges of a bulk crystal in our DFT code (28 atoms): 22 s on 60 vCPUs (AMD EPYC).", "r²SCAN+rVV10 potentials and edges of a bulk crystal in our DFT code (28 atoms): 7 s on 16 vCPUs (AMD EPYC).", "HSE06 band edges of a bulk crystal in our DFT code (28 atoms): 85 s on 60 vCPUs (AMD EPYC).", "r²SCAN+rVV10 relaxation of a slab in our DFT code, 3 runs (112 to 224 atoms): 432 to 5,382 s each on 16 vCPUs (AMD EPYC).", "r²SCAN+rVV10 single point of a slab in our DFT code, 2 runs (112 to 224 atoms): 237 to 3,381 s each on 16 vCPUs (AMD EPYC, Intel Xeon).", "r²SCAN+rVV10 relaxation of a slab in our DFT code (112 atoms): 148 s on 16 vCPUs (Intel Xeon).", "r²SCAN+rVV10 single point of a slab in our DFT code (112 atoms): 59 s on 16 vCPUs (AMD EPYC)."]}